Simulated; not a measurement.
{"series": "Adsorption of HBr on bare TiO₂ and SrTiO₃", "what_changes": "the form and face", "about": "These values are gathered from the members' own records, and the series may have further members that aren't given here. A pair of members is compared in the methods that have both. The methods disagree on it if two put it in opposite orders, each by more than any stated margin, and it's otherwise too close to tell if one is within that margin. Signs are counted likewise. A percentage is null where the mean size is within the margin. Agreement between methods doesn't show that they're right.", "quantities": [{"quantity": "adsorption energy, in eV", "methods_and_checks": ["Plane-wave PAW DFT, with one adsorbate in a periodic slab's cell. A learned potential proposed the poses, r²SCAN+rVV10 relaxed the best, and the other functionals took its lowest structure, which they relaxed again on metals and left as it was elsewhere, so another form may be lower in them. Each value is for the lowest structure found in which the adsorbate stays whole, counted from the clean slab and the free adsorbate, and is negative for binding. A member that reacted in every start, or in effect in its lowest structure, is missing. Reactions weren't searched for and no barrier was calculated, so a member with no remark on a lower product may be only metastable too. Members can also differ in their cell, as each one's coverage shows, and unlike surfaces in their slab's thickness and in how fully they're ended."], "members": [{"member": "bare anatase TiO₂(101)", "note": "0.9 per nm²; Br bonded to the surface's Ti at 3.02 Å; the search also met a lower product of a reaction, at -1.14 eV in r²SCAN+rVV10; its class is unchecked against measurements", "r²SCAN+rVV10": -0.44, "rev-vdW-DF2": -0.35, "RPBE-D3": -0.32, "HSE06-D3": -0.48, "ωB97M-V": -0.43}, {"member": "bare anatase TiO₂(001)", "note": "0.8 per nm²; Br bonded to the surface's Ti at 2.74 Å, with 1 Ti–O bond of the slab opened; counted from a metastable form of the clean slab; the search also met a lower product of a reaction, at -2.28 eV in r²SCAN+rVV10; its class is unchecked against measurements", "r²SCAN+rVV10": -0.52, "rev-vdW-DF2": -0.45, "RPBE-D3": -0.44, "HSE06-D3": -0.69, "ωB97M-V": -0.52}, {"member": "bare tetragonal SrTiO₃(001), TiO₂-ended", "note": "0.8 per nm²; no bond to the surface; the search also met a lower product of a reaction, at -1.97 eV in r²SCAN+rVV10; its class is unchecked against measurements; its own record has a doubt. ", "r²SCAN+rVV10": -0.26, "rev-vdW-DF2": -0.21, "RPBE-D3": -0.28, "HSE06-D3": -0.34, "ωB97M-V": -0.27}, {"member": "bare tetragonal SrTiO₃(001), SrO-ended", "note": "0.8 per nm²; Br bonded to the surface's Sr at 3.50 Å; the search also met a lower product of a reaction, at -2.87 eV in r²SCAN+rVV10; its class is unchecked against measurements", "r²SCAN+rVV10": -0.43, "rev-vdW-DF2": -0.4, "RPBE-D3": -0.38, "HSE06-D3": -0.5, "ωB97M-V": -0.37}], "agreement": {"margin": 0.05, "all methods": {"on_each_member's_sign": {"agree": 4, "disagree": 0}, "on_each_pair's_order": {"agree": 3, "disagree": 1, "too_close_to_tell": 2}}, "rev-vdW-DF2 against r²SCAN+rVV10": {"on_each_member's_sign": {"agree": 4, "disagree": 0}, "on_each_pair's_order": {"agree": 4, "disagree": 0, "too_close_to_tell": 2}, "mean_difference": 0.06, "mean_absolute_difference_as_percent_of_the_mean_size": 14.5, "mean_absolute_difference_in_changes_between_members_as_percent_of_their_mean_size": 25.3}, "RPBE-D3 against r²SCAN+rVV10": {"on_each_member's_sign": {"agree": 4, "disagree": 0}, "on_each_pair's_order": {"agree": 4, "disagree": 0, "too_close_to_tell": 2}, "mean_difference": 0.0575, "mean_absolute_difference_as_percent_of_the_mean_size": 16.4, "mean_absolute_difference_in_changes_between_members_as_percent_of_their_mean_size": 57.0}, "HSE06-D3 against r²SCAN+rVV10": {"on_each_member's_sign": {"agree": 4, "disagree": 0}, "on_each_pair's_order": {"agree": 5, "disagree": 0, "too_close_to_tell": 1}, "mean_difference": -0.09, "mean_absolute_difference_as_percent_of_the_mean_size": 21.8, "mean_absolute_difference_in_changes_between_members_as_percent_of_their_mean_size": 50.6}, "ωB97M-V against r²SCAN+rVV10": {"on_each_member's_sign": {"agree": 4, "disagree": 0}, "on_each_pair's_order": {"agree": 5, "disagree": 0, "too_close_to_tell": 1}, "mean_difference": 0.015, "mean_absolute_difference_as_percent_of_the_mean_size": 4.8, "mean_absolute_difference_in_changes_between_members_as_percent_of_their_mean_size": 27.8}}}]}